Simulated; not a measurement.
{"formula": "LaMgIrIn3", "space_group": "Pmma", "property": "Bader charges", "method": {"name": "r²SCAN, with Bader's analysis of the density", "program": "our DFT code", "known_error": "In our tests on over 100 crystals, our DFT code's and VASP's mean charges of an element differed by 0.01 e in the median, and by about 0.3 e at most, in perchlorates, where our DFT code's match a calculation with all the electrons."}, "notes": ["Sites are numbered by element in the order of the structure's list, and are given only where an element's atoms differ by 0.05 e or more.", "A Bader charge is not an oxidation state: in a salt it's usually smaller, and in an alloy it also counts how the atoms share the space.", "Our own script averages the atoms' charges, and gives any maximum of the density on a bond between two like atoms of a non-metal or metalloid to those atoms.", "Electrons between the atoms, as in an electride, count as an atom's unless the density has a maximum there.", "The values leave out spin–orbit coupling."], "structure": {"cell": {"a": 8.396, "b": 4.392, "c": 7.473}, "sites": [["La", "2e", 0.25, 0, 0.3962], ["Mg", "2a", 0, 0, 0], ["Ir", "2e", 0.25, 0, 0.7918], ["In", "2f", 0.25, 0.5, 0.0505], ["In", "4j", 0.0582, 0.5, 0.6967]], "relaxed_in": "r²SCAN", "starting_structure": "a guess, made by putting other elements into another crystal's structure, and relaxing or resizing it with learned potentials"}, "values": {"mean_charges_e": {"La": 1.4, "Mg": 1.54, "Ir": -2.03, "In": -0.3}, "charges_of_unlike_sites_e": {"In1": -0.47, "In2": -0.22}, "mean_basin_volumes_Å3": {"La": 24.4, "Mg": 6.5, "Ir": 28.9, "In": 26.0}}, "ground_state": {"method": "r²SCAN", "program": "our DFT code", "energy_above_hull_meV_per_atom": 0, "magnetic_order": "none"}, "run_times": {"this_property": ["Our DFT code, r²SCAN single point with Bader charges (12 atoms, 320 k-points): 18 s on 16 vCPUs (AMD EPYC)."]}}